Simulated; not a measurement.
{"material": "P4/nmm ThOSe(001) on Fm-3m BaO(100)", "family": "junctions of semiconductors and insulators", "design": {"substrate": "BaO", "film": "ThOSe", "fit": 1}, "method": "One abrupt interface between two stoichiometric slabs in vacuum, at 0 K, with the film strained to the substrate. Indices are on the axes of each space group's standard setting. Each crystal was relaxed beforehand in r²SCAN+rVV10 in VASP. The learned potential PET-MAD ranked its faces and endings, and with D3 chose the arrangement, and but for magnetic metals and some other magnets set the film's thinning and inner displacements and each slab's far face, which DFT holds as they are. r²SCAN+rVV10 in our DFT code (PAW, 480 eV, dipole correction) relaxed up to 6 Å on each side of the interface, and the same atoms of each slab alone, for up to three pairs of endings. The values are those of the pair with the highest work of separation less the cost of its two cuts, which is the potential's less what the bare slabs gain in DFT. Band edges are those of the unstrained bulk crystals in HSE06, plus any spin–orbit shift from r²SCAN in VASP, lined up by the atoms' potentials in each slab's middle, and followed to the interface along any field there.", "check_against_measurements": {"summary": "The valence offsets were compared with published measurements on 103 pairs, whatever face was measured, and the conduction offsets on 40, many of them derived from measured gaps. They were 0.91 and 0.93 eV off (root mean square). Half of the valence offsets were within 0.38 eV, but 19 missed by over 1 eV, and the worst by 3.9 eV. Sorted afterwards, those with a face that is said to be made neutral by a partly filled plane, or with a warning of a field, did no better than predicting no change, and those with a gap of over 6 eV were about 1.2 eV off. The work and the dipole are unchecked. About a fifth of the library was added after this comparison: most of its magnets, ordered alloys and semimetals, every crystal of over 24 atoms, and those with Pr, Nd or a noble gas.", "properties": {"valence offset": {"bar": "missed, with a mean error in a change of 0.92 eV, against a bar of 0.35 and 1.76 for predicting no change", "least_change_taken_as_resolved": "0.95 eV"}, "conduction offset": {"bar": "missed, with a mean error in a change of 0.70 eV, against a bar of 0.35 and 1.42 for predicting no change", "least_change_taken_as_resolved": "0.95 eV"}}}, "known_limit": "Our DFT code often warns that a k-mesh, which is shifted off Γ, lacks the crystal's symmetry. For 107 bulk crystals with that warning, the HSE06 gaps were within 0.1 eV of VASP's. Its effect on the slabs is untested.", "warnings": ["Nothing tests how far the two crystals would react in time, or whether this interface could be grown. Other faces, endings or oxygen contents can give very different values."], "caution": "Some of these results are doubtful; see the notes after them.", "substrate": {"formula": "BaO", "space_group": "Fm-3m", "lattice_lengths_A": [5.516, 5.516, 5.516], "face": "(100)", "cells_in_the_ending": 1, "outer_planes_before_relaxing": "BaO, BaO at 2.8 Å", "on_the_relaxed_bare_face": "each element's outermost atom lies at a depth of 0.0 Å for Ba and 0.1 Å for O", "hse06_gap_eV": 3.23, "r2scan_rvv10_gap_without_spin_orbit_coupling_eV": 2.27, "spin_orbit_coupling_included": true, "bare_ionisation_energy_eV": 4.07, "bare_electron_affinity_eV": 0.84}, "film": {"formula": "ThOSe", "space_group": "P4/nmm", "lattice_lengths_A": [4.03, 4.03, 7.042], "face": "(001)", "cells_in_the_ending": 1, "outer_planes_before_relaxing": "Se, Th at 1.2 Å, O₂ at 2.5 Å", "on_the_relaxed_bare_face": "each element's outermost atom lies at a depth of 0.0 Å for Se, 1.4 Å for Th and 2.7 Å for O", "note": "The lattice lengths are the unstrained crystal's, and the bare levels the strained film's.", "hse06_gap_eV": 1.31, "r2scan_rvv10_gap_without_spin_orbit_coupling_eV": 1.17, "spin_orbit_coupling_included": true, "bare_ionisation_energy_eV": 6.15, "bare_electron_affinity_eV": 4.84}, "fit": "1 cell of ThOSe(001) on 1 of BaO(100), with [010] along [011], in 15.2 Å² and 38 atoms; the film is strained by −3.2% and −3.2% in the plane and +3.9% along its normal", "values": {"valence_offset_eV": -0.54, "conduction_offset_eV": -2.45, "work_of_separation_J_per_m2": 0.4, "shortest_distance_across_A": 3.75, "interface_dipole_eV": 1.55, "alignment": "staggered (type II), with the lower conduction edge in ThOSe and the higher valence edge in BaO"}, "standard_errors": {"valence_offset_eV": 0.2, "conduction_offset_eV": 0.2, "interface_dipole_eV": 0.2}, "definitions": {"valence_offset_eV": "The film's valence edge less the substrate's.", "conduction_offset_eV": "The film's conduction edge less the substrate's.", "work_of_separation_J_per_m2": "The energy to part the interface into two relaxed slabs, with the film still strained.", "shortest_distance_across_A": "The shortest distance between an atom of the substrate and one of the film.", "interface_dipole_eV": "How far joining raises the film's levels against the substrate's, from where a common vacuum level puts them.", "standard_errors": "Rough allowances for tied endings, a field in a slab, charge in r²SCAN's bands or a semimetal's gap on the k-mesh. They aren't statistical, and leave out the method's own error."}, "search": ["the learned potential PET-MAD, with D3's dispersion, relaxed 32 placings, and has a work of separation of 0.58 J/m² for this one", "BaO ends, before relaxing and in one cell of its face, in BaO, BaO at 2.8 Å", "ThOSe ends, before relaxing and in one cell of its face, in Se, Th at 1.2 Å, O₂ at 2.5 Å"], "other_endings": [], "bonding": "shortest distance across 3.75 Å (Se–Ba, the film's atom first); contacts within 1.17 times their covalent radii and 0.7 Å of both atoms' shortest: Se–Ba 13.1 per nm² at 3.75–3.81 Å", "structure": {"cell_A": [[3.901, 0.0, 0.0], [0.0, 3.901, 0.0], [0.0, 0.0, 60.48]], "symbols": "Ba O Ba O Ba O Ba O Ba O Ba O Ba O Se Th O O Th Se Se Th O O Th Se Se Th O O Th Se Se Th O O Th Se", "substrate_atoms": 14, "positions_from_the_learned_potential_A": [[3.9, 3.9, 6.65], [1.95, 1.94, 6.79], [1.95, 1.95, 9.38], [3.89, 0.0, 9.32], [-0.0, 3.9, 12.16], [1.95, 1.95, 12.16], [1.95, 1.95, 14.92], [-0.0, 3.9, 14.92], [0.0, -0.0, 17.67], [1.95, 1.95, 17.67], [1.94, 1.95, 20.47], [0.0, 0.01, 20.42], [3.88, 3.9, 23.28], [2.08, 1.97, 23.01], [3.86, 1.97, 53.83], [1.91, 0.02, 52.49], [3.86, 0.02, 51.14], [1.91, 1.97, 51.14], [3.86, 1.97, 49.76], [1.91, 0.02, 48.5], [3.86, 1.97, 46.49], [1.91, 0.02, 45.22], [3.86, 0.02, 43.84], [1.91, 1.97, 43.84], [3.86, 1.97, 42.46], [1.91, 0.02, 41.18], [3.86, 1.97, 39.17], [1.91, 0.02, 37.9], [3.86, 0.02, 36.52], [1.91, 1.97, 36.52], [3.86, 1.97, 35.14], [1.91, 0.02, 33.86], [3.86, 1.97, 31.86], [1.91, 0.02, 30.63], [3.86, 0.02, 29.21], [1.91, 1.97, 29.22], [3.86, 1.97, 27.9], [1.91, 0.02, 26.52]], "relaxed_positions_A": [[3.9, 3.9, 6.65], [1.95, 1.94, 6.79], [1.95, 1.95, 9.38], [3.89, 0.0, 9.32], [0.0, 3.9, 12.16], [1.95, 1.95, 12.16], [1.95, 1.95, 14.92], [0.0, 3.9, 14.92], [0.0, 0.0, 17.67], [1.95, 1.95, 17.67], [1.96, 1.95, 20.46], [0.01, 0.0, 20.5], [3.91, 3.91, 23.24], [1.99, 1.95, 23.02], [3.85, 1.97, 53.86], [1.9, 0.02, 52.51], [3.86, 0.02, 51.17], [1.91, 1.97, 51.17], [3.85, 1.97, 49.79], [1.9, 0.02, 48.53], [3.85, 1.97, 46.52], [1.9, 0.02, 45.24], [3.85, 0.02, 43.87], [1.9, 1.97, 43.87], [3.85, 1.97, 42.49], [1.9, 0.02, 41.21], [3.85, 1.97, 39.2], [1.9, 0.02, 37.93], [3.85, 0.02, 36.55], [1.9, 1.97, 36.55], [3.85, 1.97, 35.17], [1.9, 0.02, 33.89], [3.85, 1.97, 31.88], [1.9, 0.02, 30.62], [3.85, 0.02, 29.22], [1.9, 1.97, 29.23], [3.85, 1.97, 27.88], [1.9, 0.02, 26.47]], "largest_force_eV_per_A": 0.037}, "notes_on_the_results": {"warnings": ["In the slab of ThOSe, the elements' potentials have shifted from the bulk's by amounts that differ by 0.32 eV, and their mean places its edges.", "In r²SCAN's narrower gaps the two crystals' bands overlap, so charge that passes between them may make the offsets too small."]}, "run_times": ["structure search with the learned potential PET-MAD and D3 (38 atoms): 89 s on 16 vCPUs (AMD EPYC).", "r²SCAN+rVV10 potentials and edges of a bulk crystal in our DFT code, 2 runs (2 to 6 atoms): 4 to 6 s each on 16 vCPUs (AMD EPYC).", "HSE06 band edges of a bulk crystal in our DFT code, 2 runs (2 to 6 atoms): 5 to 9 s each on 16 vCPUs (AMD EPYC).", "r²SCAN+rVV10 relaxation of a slab in our DFT code, 3 runs (14 to 38 atoms): 14 to 278 s each on 16 vCPUs (AMD EPYC, Intel Xeon).", "r²SCAN+rVV10 single point of a slab in our DFT code, 3 runs (14 to 38 atoms): 7 to 130 s each on 16 vCPUs (AMD EPYC, Intel Xeon)."]}